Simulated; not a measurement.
{"formula": "YSb3O9", "space_group": "P2_1/m", "property": "Bader charges", "method": {"name": "r²SCAN, with Bader's analysis of the density", "program": "our DFT code", "known_error": "In our tests on over 100 crystals, our DFT code's and VASP's mean charges of an element differed by 0.01 e in the median, and by about 0.3 e at most, in perchlorates, where our DFT code's match a calculation with all the electrons."}, "notes": ["Sites are numbered by element in the order of the structure's list, and are given only where an element's atoms differ by 0.05 e or more.", "A Bader charge is not an oxidation state: in a salt it's usually smaller, and in an alloy it also counts how the atoms share the space.", "Our own script averages the atoms' charges, and gives any maximum of the density on a bond between two like atoms of a non-metal or metalloid to those atoms.", "The values leave out spin–orbit coupling.", "The remaining notes are on the crystal's structure and ground state.", "The gap in r²SCAN is typically 20 to 30% too narrow, by our tests."], "caution": "The crystal's structure or ground state is in some doubt; see the notes after the results.", "structure": {"cell": {"a": 5.32, "b": 7.409, "c": 8.081, "beta": 93.74}, "sites": [["Y", "2e", 0.0338, 0.25, 0.4347], ["Sb", "2a", 0, 0, 0], ["Sb", "4f", 0.4701, 0.0052, 0.6981], ["O", "2e", 0.1157, 0.25, 0.9844], ["O", "2e", 0.3375, 0.25, 0.6557], ["O", "2e", 0.4099, 0.25, 0.3097], ["O", "4f", 0.1444, 0.5615, 0.7797], ["O", "4f", 0.2632, 0.5408, 0.4719], ["O", "4f", 0.3227, 0.5661, 0.1135]], "relaxed_in": "r²SCAN", "starting_structure": "a guess, made by putting other elements into another crystal's structure, and relaxing or resizing it with learned potentials"}, "values": {"mean_charges_e": {"Y": 2.31, "Sb": 3.12, "O": -1.3}, "charges_of_unlike_sites_e": {"Sb1": 3.17, "Sb2": 3.1, "O1": -1.26, "O2": -1.31, "O3": -1.32, "O4": -1.31, "O5": -1.34, "O6": -1.25}, "mean_basin_volumes_Å3": {"Y": 12.2, "Sb": 9.0, "O": 13.3}}, "ground_state": {"method": "r²SCAN", "program": "our DFT code", "energy_above_hull_meV_per_atom": 0, "magnetic_order": "none"}, "notes_on_the_results": {"notes": ["The remaining notes are on the crystal's structure and ground state.", "Learned potentials relaxed some other structures of this formula and put them higher, and DFT didn't calculate them, so one may still be lower."]}, "run_times": {"this_property": ["Our DFT code, r²SCAN single point with Bader charges (26 atoms, 126 k-points): 16 s on 16 vCPUs (AMD EPYC)."]}}